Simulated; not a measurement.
{"material": "I-42d ZnSiAs₂(100) on Pnma CaZrO₃(010)", "family": "junctions of semiconductors and insulators", "design": {"substrate": "CaZrO3", "film": "ZnSiAs2", "fit": 1}, "method": "One abrupt interface between two stoichiometric slabs in vacuum, at 0 K, with the film strained to the substrate. Indices are on the axes of each space group's standard setting. Each crystal was relaxed beforehand in r²SCAN+rVV10 in VASP. The learned potential PET-MAD ranked its faces and endings, and with D3 chose the arrangement, and but for magnetic metals and some other magnets set the film's thinning and inner displacements and each slab's far face, which DFT holds as they are. r²SCAN+rVV10 in our DFT code (PAW, 480 eV, dipole correction) relaxed up to 6 Å on each side of the interface, and the same atoms of each slab alone, for up to three pairs of endings. The values are those of the pair with the highest work of separation less the cost of its two cuts, which is the potential's less what the bare slabs gain in DFT. Band edges are those of the unstrained bulk crystals in HSE06, plus any spin–orbit shift from r²SCAN in VASP, lined up by the atoms' potentials in each slab's middle, and followed to the interface along any field there.", "check_against_measurements": {"summary": "The valence offsets were compared with published measurements on 103 pairs, whatever face was measured, and the conduction offsets on 40, many of them derived from measured gaps. They were 0.91 and 0.93 eV off (root mean square). Half of the valence offsets were within 0.38 eV, but 19 missed by over 1 eV, and the worst by 3.9 eV. Sorted afterwards, those with a face that is said to be made neutral by a partly filled plane, or with a warning of a field, did no better than predicting no change, and those with a gap of over 6 eV were about 1.2 eV off. The work and the dipole are unchecked. About a fifth of the library was added after this comparison: most of its magnets, ordered alloys and semimetals, every crystal of over 24 atoms, and those with Pr, Nd or a noble gas.", "properties": {"valence offset": {"bar": "missed, with a mean error in a change of 0.92 eV, against a bar of 0.35 and 1.76 for predicting no change", "least_change_taken_as_resolved": "0.95 eV"}, "conduction offset": {"bar": "missed, with a mean error in a change of 0.70 eV, against a bar of 0.35 and 1.42 for predicting no change", "least_change_taken_as_resolved": "0.95 eV"}}}, "warnings": ["Nothing tests how far the two crystals would react in time, or whether this interface could be grown. Other faces, endings or oxygen contents can give very different values."], "caution": "Some of these results are doubtful; see the notes after them.", "substrate": {"formula": "CaZrO3", "space_group": "Pnma", "lattice_lengths_A": [5.766, 7.999, 5.572], "face": "(010)", "cells_in_the_ending": 1, "outer_planes_before_relaxing": "Ca₂O₂, O₂ at 1.5 Å, Zr₂ at 2.0 Å, O₂ at 2.5 Å", "on_the_relaxed_bare_face": "each element's outermost atom lies at a depth of 0.0 Å for O, 0.2 Å for Ca and 1.9 Å for Zr", "hse06_gap_eV": 5.63, "r2scan_rvv10_gap_without_spin_orbit_coupling_eV": 4.57, "spin_orbit_coupling_included": true, "bare_ionisation_energy_eV": 5.85, "bare_electron_affinity_eV": 0.22}, "film": {"formula": "ZnSiAs2", "space_group": "I-42d", "lattice_lengths_A": [5.592, 5.592, 10.902], "face": "(100)", "cells_in_the_ending": 1, "outer_planes_before_relaxing": "As₂, Zn₂Si₂ at 1.4 Å, As₄ at 2.8 Å (the cut goes through a plane of As₄, and leaves it partly filled, with As₂)", "on_the_relaxed_bare_face": "each element's outermost atom lies at a depth of 0.0 Å for As, 1.5 Å for Si and 1.6 Å for Zn", "note": "The lattice lengths are the unstrained crystal's, and the bare levels the strained film's.", "hse06_gap_eV": 1.69, "r2scan_rvv10_gap_without_spin_orbit_coupling_eV": 1.37, "spin_orbit_coupling_included": true, "bare_ionisation_energy_eV": 5.35, "bare_electron_affinity_eV": 3.65}, "fit": "1 cell of ZnSiAs₂(100) on 2 of CaZrO₃(010), with [010] along [100], in 64.3 Å² and 164 atoms; the film is strained by +3.1% and +2.2% in the plane and −2.4% along its normal", "values": {"valence_offset_eV": 3.26, "conduction_offset_eV": -0.68, "work_of_separation_J_per_m2": 0.69, "shortest_distance_across_A": 1.9, "interface_dipole_eV": 2.76, "alignment": "straddling (type I), with the lower conduction edge in ZnSiAs₂ and the higher valence edge in ZnSiAs₂"}, "standard_errors": {}, "definitions": {"valence_offset_eV": "The film's valence edge less the substrate's.", "conduction_offset_eV": "The film's conduction edge less the substrate's.", "work_of_separation_J_per_m2": "The energy to part the interface into two relaxed slabs, with the film still strained.", "shortest_distance_across_A": "The shortest distance between an atom of the substrate and one of the film.", "interface_dipole_eV": "How far joining raises the film's levels against the substrate's, from where a common vacuum level puts them."}, "search": ["the learned potential PET-MAD, with D3's dispersion, relaxed 32 placings of 2 pairs of endings, and has a work of separation of 0.74 J/m² for this one", "CaZrO₃ ends, before relaxing and in one cell of its face, in Ca₂O₂, O₂ at 1.5 Å, Zr₂ at 2.0 Å, O₂ at 2.5 Å", "ZnSiAs₂ ends, before relaxing and in one cell of its face, in As₂, Zn₂Si₂ at 1.4 Å, As₄ at 2.8 Å (the cut goes through a plane of As₄, and leaves it partly filled, with As₂)"], "other_endings": ["in the same DFT with CaZrO₃ ending in O₂, Zr₂ at 0.5 Å, O₂ at 0.9 Å, Ca₂O₂ at 2.5 Å, which ranks 0.10 J/m² behind: valence offset +3.21 eV, conduction offset −0.73 eV, dipole +1.52 eV and work of separation 0.58 J/m², with a bare ionisation energy of 7.04 eV for CaZrO₃ and As–O nearest across (its joined cell's furthest atom, of Zn, moved 1.37 Å; less sure, for a rearranged joined cell and a rearranged bare slab)"], "bonding": "shortest distance across 1.90 Å (As–O, the film's atom first); contacts within 1.17 times their covalent radii and 0.7 Å of both atoms' shortest: As–O 1.6 per nm² at 1.90 Å, Zn–O 3.1 per nm² at 2.02–2.16 Å, As–Ca 3.1 per nm² at 2.94–2.98 Å, Si–Ca 1.6 per nm² at 3.33 Å", "structure": {"cell_A": [[0.0, 5.766, 0.0], [-11.144, 0.0, 0.0], [0.0, 0.0, 56.0]], "symbols": "O O Zr Zr O O Ca Ca O O O O Zr Zr O O Ca Ca O O O O Zr Zr O O Ca Ca O O O O Zr Zr O O Ca Ca O O O O Zr Zr O O Ca Ca O O O O Zr Zr O O Ca Ca O O O O Zr Zr O O Ca Ca O O O O Zr Zr O O Ca Ca O O O O Zr Zr O O Ca Ca O O O O Zr Zr O O Ca Ca O O As As Zn Zn Si Si As As As As Zn Zn Si Si As As As As Zn Zn Si Si As As As As Zn Zn Si Si As As As As Zn Zn Si Si As As As As Zn Zn Si Si As As As As Zn Zn Si Si As As As As Zn Zn Si Si As As", "substrate_atoms": 100, "positions_from_the_learned_potential_A": [[-1.73, 1.1, 7.4], [-1.06, 3.98, 7.4], [-2.66, 2.89, 7.83], [-5.7, 0.01, 7.83], [-3.98, 4.46, 8.18], [-4.38, 1.58, 8.18], [-2.92, 0.25, 9.62], [-5.43, 3.14, 9.62], [-2.16, 2.65, 9.74], [-0.62, 5.53, 9.74], [-4.47, 1.71, 11.26], [-3.89, 4.6, 11.26], [-5.57, 5.75, 11.75], [-2.79, 2.86, 11.75], [-1.1, 4.03, 12.19], [-1.69, 1.15, 12.19], [-2.71, 5.46, 13.74], [-0.08, 2.58, 13.74], [-3.38, 3.12, 13.74], [-4.97, 0.24, 13.74], [-1.69, 1.15, 15.28], [-1.1, 4.03, 15.28], [-2.79, 2.88, 15.73], [-5.57, 0.0, 15.73], [-3.88, 4.61, 16.19], [-4.48, 1.73, 16.19], [-2.86, 0.3, 17.73], [-5.5, 3.18, 17.73], [-2.19, 2.64, 17.73], [-0.6, 5.53, 17.73], [-4.48, 1.73, 19.28], [-3.88, 4.61, 19.28], [-5.57, 0.0, 19.73], [-2.79, 2.88, 19.73], [-1.1, 4.03, 20.19], [-1.69, 1.15, 20.19], [-2.72, 5.47, 21.71], [-0.07, 2.56, 21.68], [-3.43, 3.14, 21.74], [-5.0, 0.24, 21.77], [-1.7, 1.19, 23.23], [-1.11, 4.0, 23.13], [-2.75, 2.91, 23.72], [-5.54, 0.0, 23.78], [-3.87, 4.62, 24.25], [-4.49, 1.74, 24.18], [-2.84, 0.33, 25.76], [-5.42, 3.2, 25.64], [-2.39, 2.6, 25.81], [-0.9, 5.29, 25.43], [-7.3, 1.1, 7.4], [-6.63, 3.98, 7.4], [-8.23, 2.89, 7.83], [-0.13, 0.01, 7.83], [-9.55, 4.46, 8.18], [-9.95, 1.58, 8.18], [-8.5, 0.25, 9.62], [-11.01, 3.14, 9.62], [-7.73, 2.65, 9.74], [-6.2, 5.53, 9.74], [-10.04, 1.71, 11.26], [-9.46, 4.6, 11.26], [-11.14, 5.75, 11.75], [-8.36, 2.86, 11.75], [-6.67, 4.03, 12.19], [-7.26, 1.15, 12.19], [-8.28, 5.46, 13.74], [-5.65, 2.58, 13.74], [-8.96, 3.12, 13.74], [-10.55, 0.24, 13.74], [-7.26, 1.15, 15.28], [-6.67, 4.03, 15.28], [-8.36, 2.88, 15.73], [0.0, 0.0, 15.73], [-9.45, 4.61, 16.19], [-10.05, 1.73, 16.19], [-8.43, 0.3, 17.73], [-11.07, 3.18, 17.73], [-7.76, 2.64, 17.73], [-6.17, 5.53, 17.73], [-10.05, 1.73, 19.28], [-9.45, 4.61, 19.28], [0.0, 0.0, 19.73], [-8.36, 2.88, 19.73], [-6.67, 4.03, 20.19], [-7.26, 1.15, 20.19], [-8.3, 5.5, 21.72], [-5.64, 2.59, 21.74], [-8.93, 3.13, 21.74], [-10.53, 0.25, 21.7], [-7.29, 1.11, 23.37], [-6.63, 4.01, 23.35], [-8.39, 2.91, 23.7], [-0.05, 0.0, 23.74], [-9.45, 4.62, 24.16], [-10.05, 1.76, 24.15], [-8.3, 0.35, 25.55], [-0.02, 3.24, 25.63], [-7.6, 2.57, 25.7], [-5.99, 5.49, 25.88], [-2.84, 3.43, 48.6], [-4.61, 1.56, 48.46], [-8.0, 4.47, 46.84], [-1.17, 2.69, 46.97], [-3.61, 5.26, 47.16], [-6.21, 2.72, 46.99], [-4.76, 3.91, 45.57], [-7.5, 0.99, 45.89], [-1.95, 0.68, 45.88], [-10.31, 3.74, 45.88], [-3.31, 2.26, 44.45], [-6.25, 5.3, 44.34], [-8.98, 2.26, 44.5], [-0.54, 5.17, 44.47], [-10.35, 0.87, 43.14], [-1.98, 3.83, 43.08], [-7.57, 3.68, 43.08], [-4.78, 0.87, 43.02], [-8.95, 5.2, 41.72], [-0.6, 2.31, 41.71], [-3.39, 5.19, 41.72], [-6.17, 2.31, 41.72], [-4.78, 3.76, 40.42], [-7.55, 0.95, 40.35], [-2.0, 0.8, 40.35], [-10.35, 3.76, 40.3], [-3.38, 2.32, 38.99], [-6.18, 5.19, 38.99], [-8.96, 2.31, 38.99], [-0.6, 5.2, 38.99], [-10.35, 0.87, 37.69], [-1.98, 3.83, 37.63], [-7.57, 3.68, 37.63], [-4.78, 0.87, 37.57], [-8.95, 5.2, 36.26], [-0.6, 2.31, 36.26], [-3.39, 5.19, 36.27], [-6.17, 2.31, 36.27], [-4.78, 3.76, 34.96], [-7.55, 0.95, 34.9], [-2.0, 0.8, 34.9], [-10.35, 3.76, 34.84], [-3.38, 2.32, 33.53], [-6.18, 5.19, 33.53], [-8.96, 2.31, 33.54], [-0.6, 5.2, 33.54], [-10.36, 0.88, 32.25], [-2.1, 3.9, 32.16], [-7.45, 3.61, 32.2], [-4.79, 0.9, 32.1], [-8.77, 5.25, 31.01], [-0.77, 2.25, 30.92], [-3.5, 5.26, 30.71], [-6.06, 2.34, 30.71], [-4.69, 3.75, 29.22], [-7.45, 0.88, 29.49], [-2.07, 0.78, 29.34], [-10.32, 3.79, 29.9], [-2.13, 2.97, 27.76], [-6.42, 5.06, 27.89], [-9.22, 2.15, 28.62], [-0.64, 4.89, 28.43], [-10.6, 0.86, 27.3], [-8.39, 3.64, 27.08]], "relaxed_positions_A": [[-1.73, 1.1, 7.4], [-1.06, 3.98, 7.4], [-2.66, 2.89, 7.83], [-5.7, 0.01, 7.83], [-3.98, 4.46, 8.18], [-4.38, 1.58, 8.18], [-2.92, 0.25, 9.62], [-5.43, 3.14, 9.62], [-2.16, 2.65, 9.74], [-0.62, 5.53, 9.74], [-4.47, 1.71, 11.26], [-3.89, 4.6, 11.26], [-5.57, 5.75, 11.75], [-2.79, 2.86, 11.75], [-1.1, 4.03, 12.19], [-1.69, 1.15, 12.19], [-2.71, 5.46, 13.74], [-0.08, 2.58, 13.74], [-3.38, 3.12, 13.74], [-4.97, 0.24, 13.74], [-1.69, 1.15, 15.28], [-1.1, 4.03, 15.28], [-2.79, 2.88, 15.73], [-5.57, 0.0, 15.73], [-3.88, 4.61, 16.19], [-4.48, 1.73, 16.19], [-2.86, 0.3, 17.73], [-5.5, 3.18, 17.73], [-2.19, 2.64, 17.73], [-0.6, 5.53, 17.73], [-4.48, 1.73, 19.28], [-3.88, 4.61, 19.28], [-5.57, 0.0, 19.73], [-2.79, 2.88, 19.73], [-1.1, 4.03, 20.19], [-1.69, 1.15, 20.19], [-2.71, 5.46, 21.72], [-0.08, 2.56, 21.69], [-3.42, 3.14, 21.74], [-4.99, 0.23, 21.76], [-1.68, 1.21, 23.21], [-1.1, 4.0, 23.14], [-2.75, 2.9, 23.73], [-5.54, 0.01, 23.78], [-3.86, 4.63, 24.23], [-4.5, 1.75, 24.16], [-2.87, 0.32, 25.8], [-5.41, 3.21, 25.65], [-2.4, 2.6, 25.82], [-0.92, 5.3, 25.43], [-7.3, 1.1, 7.4], [-6.63, 3.98, 7.4], [-8.23, 2.89, 7.83], [-0.13, 0.01, 7.83], [-9.55, 4.46, 8.18], [-9.95, 1.58, 8.18], [-8.5, 0.25, 9.62], [-11.01, 3.14, 9.62], [-7.73, 2.65, 9.74], [-6.2, 5.53, 9.74], [-10.04, 1.71, 11.26], [-9.46, 4.6, 11.26], [-11.14, 5.75, 11.75], [-8.36, 2.86, 11.75], [-6.67, 4.03, 12.19], [-7.26, 1.15, 12.19], [-8.28, 5.46, 13.74], [-5.65, 2.58, 13.74], [-8.96, 3.12, 13.74], [-10.55, 0.24, 13.74], [-7.26, 1.15, 15.28], [-6.67, 4.03, 15.28], [-8.36, 2.88, 15.73], [0.0, 0.0, 15.73], [-9.45, 4.61, 16.19], [-10.05, 1.73, 16.19], [-8.43, 0.3, 17.73], [-11.07, 3.18, 17.73], [-7.76, 2.64, 17.73], [-6.17, 5.53, 17.73], [-10.05, 1.73, 19.28], [-9.45, 4.61, 19.28], [0.0, 0.0, 19.73], [-8.36, 2.88, 19.73], [-6.67, 4.03, 20.19], [-7.26, 1.15, 20.19], [-8.29, 5.49, 21.74], [-5.64, 2.59, 21.75], [-8.93, 3.12, 21.73], [-10.54, 0.24, 21.7], [-7.29, 1.11, 23.37], [-6.64, 4.02, 23.34], [-8.39, 2.91, 23.7], [-0.04, 0.01, 23.74], [-9.45, 4.64, 24.14], [-10.05, 1.77, 24.17], [-8.28, 0.35, 25.54], [-0.05, 3.24, 25.62], [-7.59, 2.57, 25.71], [-5.97, 5.48, 25.87], [-2.82, 3.46, 48.62], [-4.59, 1.58, 48.48], [-7.98, 4.49, 46.86], [-1.16, 2.72, 46.99], [-3.59, 5.28, 47.17], [-6.2, 2.75, 47.01], [-4.75, 3.94, 45.59], [-7.48, 1.02, 45.91], [-1.93, 0.71, 45.9], [-10.29, 3.76, 45.9], [-3.29, 2.28, 44.47], [-6.24, 5.32, 44.36], [-8.96, 2.29, 44.52], [-0.52, 5.2, 44.49], [-10.34, 0.9, 43.16], [-1.97, 3.86, 43.1], [-7.56, 3.7, 43.1], [-4.76, 0.9, 43.04], [-8.94, 5.23, 41.74], [-0.59, 2.34, 41.73], [-3.37, 5.22, 41.74], [-6.15, 2.34, 41.74], [-4.76, 3.78, 40.44], [-7.54, 0.97, 40.37], [-1.99, 0.82, 40.37], [-10.33, 3.78, 40.32], [-3.36, 2.35, 39.01], [-6.16, 5.22, 39.01], [-8.95, 2.34, 39.01], [-0.58, 5.22, 39.01], [-10.34, 0.9, 37.71], [-1.97, 3.86, 37.65], [-7.56, 3.7, 37.65], [-4.76, 0.9, 37.59], [-8.94, 5.23, 36.28], [-0.59, 2.34, 36.28], [-3.37, 5.22, 36.29], [-6.15, 2.34, 36.29], [-4.76, 3.78, 34.98], [-7.54, 0.97, 34.92], [-1.99, 0.82, 34.92], [-10.33, 3.78, 34.86], [-3.36, 2.35, 33.55], [-6.16, 5.22, 33.55], [-8.95, 2.34, 33.56], [-0.58, 5.22, 33.56], [-10.34, 0.9, 32.27], [-2.09, 3.94, 32.17], [-7.43, 3.63, 32.2], [-4.77, 0.92, 32.11], [-8.76, 5.27, 31.02], [-0.75, 2.27, 30.94], [-3.48, 5.29, 30.72], [-6.04, 2.36, 30.72], [-4.65, 3.76, 29.23], [-7.43, 0.91, 29.5], [-2.05, 0.82, 29.36], [-10.3, 3.8, 29.91], [-2.12, 2.97, 27.79], [-6.42, 5.05, 27.93], [-9.22, 2.15, 28.62], [-0.64, 4.91, 28.44], [-10.58, 0.85, 27.29], [-8.38, 3.64, 27.07]], "largest_force_eV_per_A": 0.067}, "notes_on_the_results": {"known_limit": "Our DFT code often warns that a k-mesh, which is shifted off Γ, lacks the crystal's symmetry. For 107 bulk crystals with that warning, the HSE06 gaps were within 0.1 eV of VASP's. Its effect on the slabs is untested. ", "warnings": ["ZnSiAs₂'s bare levels, and so the dipole, are those of its partly filled plane, and may be far from a real surface's. So may the line-up, where the crystals hardly bond.", "The joined cell has rearranged, moving an atom of Zn in ZnSiAs₂ by 1.4 Å, and another search could end elsewhere.", "Alone, the slab of ZnSiAs₂ has rearranged, moving an atom of Zn by 1.2 Å. Its bare levels are that slab's, and the work is measured against it."]}, "run_times": ["structure search with the learned potential PET-MAD and D3 (164 atoms): 397 s on 16 vCPUs (AMD EPYC).", "r²SCAN+rVV10 potentials and edges of a bulk crystal in our DFT code, 2 runs (8 to 20 atoms): 6 to 8 s each on 16 vCPUs (AMD EPYC).", "HSE06 band edges of a bulk crystal in our DFT code (20 atoms): 22 s on 60 vCPUs (AMD EPYC).", "HSE06 band edges of a bulk crystal in our DFT code (8 atoms): 18 s on 16 vCPUs (Intel Xeon).", "r²SCAN+rVV10 relaxation of a slab in our DFT code, 5 runs (64 to 164 atoms): 112 to 1,247 s each on 16 vCPUs (Intel Xeon).", "r²SCAN+rVV10 single point of a slab in our DFT code, 5 runs (64 to 164 atoms): 47 to 500 s each on 16 vCPUs (AMD EPYC, Intel Xeon)."]}